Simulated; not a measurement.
{"material": "F-43m SiGe(110) on P-4m2 HgCdTe₂(100) [zincblende (110)]", "family": "junctions of semiconductors and insulators", "design": {"substrate": "HgCdTe2", "film": "SiGe", "fit": 1}, "method": "One abrupt interface between two stoichiometric slabs in vacuum, at 0 K, with the film strained to the substrate. Indices are on the axes of each space group's standard setting. Each crystal was relaxed beforehand in r²SCAN+rVV10 in VASP. The learned potential PET-MAD ranked its faces and endings, and with D3 chose the arrangement, and but for magnetic metals and some other magnets set the film's thinning and inner displacements and each slab's far face, which DFT holds as they are. r²SCAN+rVV10 in our DFT code (PAW, 480 eV, dipole correction) relaxed up to 6 Å on each side of the interface, and the same atoms of each slab alone, for up to three pairs of endings. The values are those of the pair with the highest work of separation less the cost of its two cuts, which is the potential's less what the bare slabs gain in DFT. Band edges are those of the unstrained bulk crystals in HSE06, plus any spin–orbit shift, lined up by the atoms' potentials in each slab's middle, and followed to the interface along any field there. The spin–orbit shifts of HgCdTe₂ are HSE06's own, on that build. They're how far the whole zone's edges move, against the mean potential, when the coupling is turned on. The spin–orbit shifts of SiGe are from r²SCAN in VASP. A bare slab's levels follow its field only until a band edge reaches the Fermi level, but the dipole follows it all the way, as the joined cell's levels do.", "check_against_measurements": {"summary": "The valence offsets were compared with published measurements on 103 pairs, whatever face was measured, and the conduction offsets on 40, many of them derived from measured gaps. They were 0.91 and 0.93 eV off (root mean square). Half of the valence offsets were within 0.38 eV, but 19 missed by over 1 eV, and the worst by 3.9 eV. Sorted afterwards, those with a face that is said to be made neutral by a partly filled plane, or with a warning of a field, did no better than predicting no change, and those with a gap of over 6 eV were about 1.2 eV off. The work and the dipole are unchecked. About a fifth of the library was added after this comparison: most of its magnets, ordered alloys and semimetals, every crystal of over 24 atoms, and those with Pr, Nd or a noble gas.", "properties": {"valence offset": {"bar": "missed, with a mean error in a change of 0.92 eV, against a bar of 0.35 and 1.76 for predicting no change", "least_change_taken_as_resolved": "0.95 eV"}, "conduction offset": {"bar": "missed, with a mean error in a change of 0.70 eV, against a bar of 0.35 and 1.42 for predicting no change", "least_change_taken_as_resolved": "0.95 eV"}}}, "known_limit": "Our DFT code often warns that a k-mesh, which is shifted off Γ, lacks the crystal's symmetry. For 107 bulk crystals with that warning, the HSE06 gaps were within 0.1 eV of VASP's. Its effect on the slabs is untested.", "warnings": ["Under this face, HgCdTe₂'s ordered cell has planes with unlike shares of Hg and Cd, where a random alloy's are alike. So its bare levels and the values belong to this ordering and ending, and needn't be the alloy's.", "HgCdTe₂ is a small ordered cell, which stands for a crystal whose mixed atoms are usually disordered. Its gap and band edges may differ from a random one's by a few tenths of an eV.", "Nothing tests how far the two crystals would react in time, or whether this interface could be grown. Other faces, endings or oxygen contents can give very different values."], "caution": "Some of these results are doubtful; see the notes after them.", "substrate": {"formula": "HgCdTe2", "space_group": "P-4m2", "lattice_lengths_A": [4.609, 4.609, 6.555], "face": "(100)", "cells_in_the_ending": 1, "outer_planes_before_relaxing": "HgTe, CdTe at 2.3 Å", "on_the_relaxed_bare_face": "each element's outermost atom lies at a depth of 0.0 Å for Te, 0.8 Å for Hg and 2.4 Å for Cd", "hse06_gap_eV": 0.38, "r2scan_rvv10_gap_without_spin_orbit_coupling_eV": 0.29, "spin_orbit_coupling_included": true, "bare_ionisation_energy_eV": 5.17, "bare_electron_affinity_eV": 4.79}, "film": {"formula": "SiGe", "space_group": "F-43m", "lattice_lengths_A": [5.53, 5.53, 5.53], "face": "(110)", "cells_in_the_ending": 1, "outer_planes_before_relaxing": "SiGe, SiGe at 2.0 Å", "on_the_relaxed_bare_face": "each element's outermost atom lies at a depth of 0.0 Å for Ge and 0.9 Å for Si", "note": "The lattice lengths are the unstrained crystal's, and the bare levels the strained film's.", "hse06_gap_eV": 1.01, "r2scan_rvv10_gap_without_spin_orbit_coupling_eV": 0.72, "spin_orbit_coupling_included": true, "bare_ionisation_energy_eV": 5.0, "bare_electron_affinity_eV": 3.99}, "fit": "3 cells of SiGe(110) on 2 of HgCdTe₂(100), with [1-1-2] along [001], in 60.4 Å² and 118 atoms; the film is strained by −3.2% and −3.8% in the plane and +2.5% along its normal", "values": {"valence_offset_eV": 0.72, "conduction_offset_eV": 1.35, "work_of_separation_J_per_m2": 1.22, "shortest_distance_across_A": 2.48, "interface_dipole_eV": 0.45, "alignment": "a broken gap (type III), with the lower conduction edge in HgCdTe₂ and the higher valence edge in SiGe"}, "standard_errors": {"valence_offset_eV": 0.2, "conduction_offset_eV": 0.2, "interface_dipole_eV": 0.2}, "definitions": {"valence_offset_eV": "The film's valence edge less the substrate's.", "conduction_offset_eV": "The film's conduction edge less the substrate's.", "work_of_separation_J_per_m2": "The energy to part the interface into two relaxed slabs, with the film still strained.", "shortest_distance_across_A": "The shortest distance between an atom of the substrate and one of the film.", "interface_dipole_eV": "How far joining raises the film's levels against the substrate's, from where a common vacuum level puts them.", "standard_errors": "Rough allowances for tied endings, a field in a slab, charge in r²SCAN's bands or a semimetal's gap on the k-mesh. They aren't statistical, and leave out the method's own error."}, "search": ["the learned potential PET-MAD, with D3's dispersion, relaxed 32 placings of 2 pairs of endings, and has a work of separation of 1.21 J/m² for this one", "HgCdTe₂ ends, before relaxing and in one cell of its face, in HgTe, CdTe at 2.3 Å", "SiGe ends, before relaxing and in one cell of its face, in SiGe, SiGe at 2.0 Å", "HgCdTe₂'s indices are on its ordered cell's axes, and its (100) is the (110) face of its parent zincblende", "the far face of SiGe, away from the interface, is capped with hydrogen, which the count of atoms includes"], "other_endings": ["in the same DFT with HgCdTe₂ ending in CdTe, HgTe at 2.3 Å, which ranks 0.08 J/m² behind: valence offset +1.06 eV, conduction offset +1.68 eV, dipole +0.91 eV and work of separation 1.14 J/m², with a bare ionisation energy of 5.06 eV for HgCdTe₂ and Ge–Cd nearest across (its joined cell's furthest atom, of Te, moved 1.46 Å; less sure, for charge in r²SCAN's own bands, states deep in a bare slab's gap and a rearranged joined cell)"], "bonding": "shortest distance across 2.48 Å (Si–Hg, the film's atom first); contacts within 1.17 times their covalent radii and 0.7 Å of both atoms' shortest: Si–Hg 1.7 per nm² at 2.48 Å, Ge–Hg 3.3 per nm² at 2.48–2.70 Å, Si–Te 3.3 per nm² at 2.57–2.64 Å, Ge–Te 1.7 per nm² at 2.72 Å", "structure": {"cell_A": [[0.0, 6.555, 0.0], [-9.218, 0.0, 0.0], [0.0, 0.0, 60.48]], "symbols": "Cd Te Hg Te Cd Te Hg Te Cd Te Hg Te Cd Te Hg Te Cd Te Hg Te Cd Te Hg Te Cd Te Hg Te Cd Te Hg Te Cd Te Hg Te Cd Te Hg Te Ge Si Ge Si Ge Si Ge Si Ge Si Ge Si Ge Si Ge Si Ge Si Ge Si Ge Si Ge Si H H Ge Si Ge Si Ge Si Ge Si Ge Si Ge Si Ge Si Ge Si Ge Si Ge Si Ge Si Ge Si H H Ge Si Ge Si Ge Si Ge Si Ge Si Ge Si Ge Si Ge Si Ge Si Ge Si Ge Si Ge Si H H", "substrate_atoms": 40, "positions_from_the_learned_potential_A": [[-2.3, 2.85, 7.88], [-4.61, 1.51, 7.06], [-4.61, 0.12, 9.48], [-2.3, 4.98, 9.65], [-2.3, 3.28, 11.9], [-4.61, 1.65, 11.9], [-4.61, 0.0, 14.21], [-2.3, 4.91, 14.21], [-2.3, 3.28, 16.51], [-4.61, 1.65, 16.51], [-4.61, 0.0, 18.82], [-2.3, 4.91, 18.82], [-2.3, 3.28, 21.12], [-4.61, 1.65, 21.12], [-4.61, 0.0, 23.43], [-2.3, 4.91, 23.43], [-2.38, 3.25, 25.67], [-4.56, 1.5, 25.85], [-4.54, 6.25, 28.17], [-1.99, 5.25, 27.7], [-6.91, 2.85, 7.88], [-9.21, 1.51, 7.06], [-9.22, 0.12, 9.48], [-6.91, 4.98, 9.65], [-6.91, 3.28, 11.9], [0.0, 1.65, 11.9], [0.0, 0.0, 14.21], [-6.91, 4.91, 14.21], [-6.91, 3.28, 16.51], [0.0, 1.65, 16.51], [0.0, 0.0, 18.82], [-6.91, 4.91, 18.82], [-6.91, 3.28, 21.12], [0.0, 1.65, 21.12], [0.0, 0.0, 23.43], [-6.91, 4.91, 23.43], [-6.83, 3.1, 25.54], [-0.02, 1.73, 25.71], [-0.25, 1.14, 28.42], [-6.61, 3.61, 28.58], [-8.6, 1.35, 52.22], [-1.72, 1.38, 52.23], [-8.59, 4.61, 50.22], [-7.86, 0.29, 50.23], [-8.59, 1.34, 48.22], [-7.86, 3.56, 48.23], [-8.6, 4.62, 46.23], [-7.86, 0.29, 46.23], [-8.6, 1.34, 44.22], [-7.86, 3.56, 44.22], [-5.52, 0.25, 42.22], [-7.86, 0.29, 42.22], [-8.6, 1.34, 40.21], [-7.86, 3.56, 40.21], [-8.6, 4.62, 38.21], [-7.86, 0.29, 38.21], [-8.6, 1.34, 36.21], [-7.86, 3.56, 36.21], [-8.62, 4.63, 34.24], [-7.86, 0.29, 34.21], [-8.68, 1.34, 32.25], [-7.82, 3.53, 32.3], [-8.45, 4.6, 30.31], [-7.97, 0.34, 30.23], [-8.05, 0.57, 53.42], [-2.26, 2.14, 53.38], [-2.45, 5.72, 52.22], [-4.79, 5.75, 52.23], [-2.44, 2.43, 50.22], [-1.71, 4.66, 50.23], [-2.45, 5.71, 48.22], [-1.71, 1.38, 48.23], [-2.45, 2.43, 46.23], [-1.71, 4.66, 46.23], [-2.45, 5.71, 44.22], [-1.71, 1.38, 44.22], [-8.6, 4.62, 42.22], [-1.71, 4.66, 42.22], [-2.45, 5.71, 40.21], [-1.71, 1.38, 40.21], [-2.45, 2.43, 38.21], [-1.71, 4.66, 38.21], [-2.45, 5.71, 36.21], [-1.71, 1.38, 36.21], [-2.44, 2.42, 34.19], [-1.74, 4.66, 34.15], [-2.4, 5.67, 32.06], [-1.81, 1.41, 32.12], [-2.43, 2.22, 29.92], [-1.6, 4.41, 30.08], [-1.9, 4.94, 53.42], [-5.34, 6.51, 53.38], [-5.53, 3.53, 52.22], [-7.86, 3.56, 52.23], [-5.52, 0.24, 50.22], [-4.79, 2.47, 50.23], [-5.52, 3.52, 48.22], [-4.79, 5.75, 48.23], [-5.52, 0.25, 46.23], [-4.79, 2.47, 46.23], [-5.52, 3.52, 44.22], [-4.79, 5.75, 44.22], [-2.45, 2.43, 42.22], [-4.79, 2.47, 42.22], [-5.52, 3.52, 40.21], [-4.79, 5.75, 40.21], [-5.52, 0.25, 38.21], [-4.79, 2.47, 38.21], [-5.52, 3.52, 36.21], [-4.79, 5.75, 36.21], [-5.51, 0.26, 34.2], [-4.77, 2.48, 34.23], [-5.49, 3.59, 32.27], [-4.76, 5.81, 32.17], [-5.64, 0.39, 30.28], [-4.83, 2.58, 30.23], [-4.97, 2.76, 53.42], [-8.41, 4.33, 53.38]], "relaxed_positions_A": [[-2.3, 2.85, 7.88], [-4.61, 1.51, 7.06], [-4.61, 0.12, 9.48], [-2.3, 4.98, 9.65], [-2.3, 3.28, 11.9], [-4.61, 1.65, 11.9], [-4.61, 0.0, 14.21], [-2.3, 4.91, 14.21], [-2.3, 3.28, 16.51], [-4.61, 1.65, 16.51], [-4.61, 0.0, 18.82], [-2.3, 4.91, 18.82], [-2.3, 3.28, 21.12], [-4.61, 1.65, 21.12], [-4.61, 0.0, 23.43], [-2.3, 4.91, 23.43], [-2.36, 3.16, 25.66], [-4.58, 1.46, 25.83], [-4.5, 6.11, 28.22], [-1.96, 5.24, 27.62], [-6.91, 2.85, 7.88], [-9.21, 1.51, 7.06], [-9.22, 0.12, 9.48], [-6.91, 4.98, 9.65], [-6.91, 3.28, 11.9], [0.0, 1.65, 11.9], [0.0, 0.0, 14.21], [-6.91, 4.91, 14.21], [-6.91, 3.28, 16.51], [0.0, 1.65, 16.51], [0.0, 0.0, 18.82], [-6.91, 4.91, 18.82], [-6.91, 3.28, 21.12], [0.0, 1.65, 21.12], [0.0, 0.0, 23.43], [-6.91, 4.91, 23.43], [-6.82, 3.07, 25.53], [0.0, 1.68, 25.71], [-0.39, 1.21, 28.52], [-6.61, 3.61, 28.52], [-8.6, 1.36, 52.16], [-1.71, 1.39, 52.17], [-8.59, 4.63, 50.17], [-7.86, 0.31, 50.18], [-8.59, 1.36, 48.17], [-7.86, 3.58, 48.17], [-8.59, 4.63, 46.17], [-7.86, 0.3, 46.17], [-8.59, 1.36, 44.17], [-7.86, 3.58, 44.17], [-5.52, 0.26, 42.17], [-7.86, 0.3, 42.17], [-8.59, 1.36, 40.16], [-7.86, 3.58, 40.16], [-8.59, 4.63, 38.16], [-7.86, 0.3, 38.16], [-8.59, 1.36, 36.15], [-7.86, 3.58, 36.15], [-8.62, 4.65, 34.19], [-7.86, 0.3, 34.17], [-8.66, 1.35, 32.2], [-7.81, 3.53, 32.28], [-8.42, 4.62, 30.29], [-7.97, 0.36, 30.17], [-8.04, 0.59, 53.37], [-2.26, 2.16, 53.33], [-2.45, 5.73, 52.16], [-4.78, 5.76, 52.17], [-2.44, 2.45, 50.17], [-1.71, 4.68, 50.18], [-2.44, 5.73, 48.17], [-1.71, 1.39, 48.17], [-2.45, 2.45, 46.17], [-1.71, 4.67, 46.17], [-2.45, 5.73, 44.17], [-1.71, 1.4, 44.17], [-8.59, 4.63, 42.17], [-1.71, 4.67, 42.17], [-2.45, 5.73, 40.16], [-1.71, 1.4, 40.16], [-2.45, 2.45, 38.16], [-1.71, 4.67, 38.16], [-2.45, 5.73, 36.15], [-1.71, 1.4, 36.15], [-2.44, 2.43, 34.14], [-1.73, 4.67, 34.1], [-2.39, 5.7, 32.01], [-1.8, 1.42, 32.08], [-2.45, 2.28, 29.89], [-1.57, 4.44, 30.04], [-1.9, 4.96, 53.37], [-5.33, 6.53, 53.33], [-5.52, 3.55, 52.16], [-7.86, 3.58, 52.17], [-5.51, 0.26, 50.17], [-4.78, 2.49, 50.18], [-5.52, 3.54, 48.17], [-4.78, 5.76, 48.17], [-5.52, 0.26, 46.17], [-4.78, 2.49, 46.17], [-5.52, 3.54, 44.17], [-4.78, 5.77, 44.17], [-2.45, 2.45, 42.17], [-4.78, 2.49, 42.17], [-5.52, 3.54, 40.16], [-4.78, 5.77, 40.16], [-5.52, 0.26, 38.16], [-4.78, 2.49, 38.16], [-5.52, 3.54, 36.15], [-4.78, 5.77, 36.15], [-5.51, 0.28, 34.16], [-4.76, 2.49, 34.19], [-5.48, 3.59, 32.24], [-4.76, 5.81, 32.14], [-5.64, 0.4, 30.25], [-4.84, 2.58, 30.2], [-4.97, 2.77, 53.37], [-8.41, 4.34, 53.33]], "largest_force_eV_per_A": 0.017}, "notes_on_the_results": {"warnings": ["Alone, the slab of SiGe has states deep in its gap, as a face that isn't fully reconstructed does. Its bare levels, the dipole and the work may therefore be far from a real surface's, and so may the line-up where the crystals hardly bond.", "In r²SCAN's narrower gaps the two crystals' bands overlap, so charge that passes between them may make the offsets too small.", "The joined cell has rearranged, moving an atom of Te in HgCdTe₂ by 1.4 Å, and another search could end elsewhere.", "The comparison with measurements had no search of the whole zone, and took every spin–orbit shift from r²SCAN, so it doesn't test how the edges of HgCdTe₂ are found here."]}, "run_times": ["structure search with the learned potential PET-MAD and D3 (118 atoms): 254 s on 16 vCPUs (AMD EPYC).", "r²SCAN+rVV10 potentials and edges of a bulk crystal in our DFT code, 2 runs (2 to 4 atoms): 3 to 4 s each on 16 vCPUs (AMD EPYC).", "HSE06 band edges of a bulk crystal in our DFT code, 2 runs (2 to 4 atoms): 4 to 8 s each on 16 vCPUs (AMD EPYC).", "r²SCAN+rVV10 relaxation of a slab in our DFT code, 5 runs (40 to 118 atoms): 76 to 519 s each on 16 vCPUs (AMD EPYC, Intel Xeon).", "r²SCAN+rVV10 single point of a slab in our DFT code, 5 runs (40 to 118 atoms): 27 to 173 s each on 16 vCPUs (AMD EPYC).", "HSE06 band edges of HgCdTe₂, at listed points and over the zone, in our DFT code (4 atoms): 13 s on 16 vCPUs (AMD EPYC).", "HSE06 band edges of HgCdTe₂ over the zone, without and with spin–orbit coupling, each started from r²SCAN, in our DFT code (4 atoms): 36 s on 16 vCPUs (Intel Xeon).", "HSE06 band edges of SiGe, at listed points and over the zone, in our DFT code (2 atoms): 6 s on 16 vCPUs (AMD EPYC)."]}